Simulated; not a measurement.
{"material": "amorphous Ge₂₁As₇Te₇₂", "family": "chalcogenide glasses", "design": {"Ge": 21, "As": 7, "Sb": 0, "Si": 0, "Ga": 0, "chalcogens": {"Te": 100}}, "nominal_atomic_percent": {"Ge": 21, "As": 7, "Te": 72.0}, "method": "One small cell of this glass, which a learned potential quenched from the melt. r²SCAN-D3 in the DFT code relaxed the atoms without spin, in a cell whose volume the potential had set, and HSE06 was run on the result. A gap lies between a cell's highest filled and lowest empty levels at Γ. The gap without tail states leaves about four orbitals per hundred atoms out of each band. The formation energy is from the elements' crystals, with no correction. The quench is many orders of magnitude faster than any real melt's, and the glass has no hydrogen or pores, so a deposited film may be denser or lighter. This composition may crystallise or unmix when it is really melted. In tests r²SCAN-D3 lowered the potential's resting cells by 20 to 75 meV/atom, so the potential's structures are approximate.", "check_against_measurements": "None of these values has been checked against measurements.", "atoms_in_the_cell": {"As": 4, "Ge": 17, "Te": 57}, "shows_crystalline_order": false, "formation_energy_ev_per_atom": 0.061, "r2scan_gap_ev": 0.44, "r2scan_gap_without_tail_states_ev": 0.946, "hse06_gap_ev": 0.684, "hse06_gap_without_tail_states_ev": 1.285, "relaxation": {"converged": true, "steps": 18, "energy_change_ev": -2.9, "largest_force_left_ev_per_angstrom": 0.05}, "structure_from_the_learned_potential": {"cubic_cell_side_angstrom": 14.004, "positions_angstrom": {"As": [[11.855, 1.982, 10.618], [8.946, 3.785, 1.531], [4.19, 8.452, 8.355], [9.364, 2.613, 5.458]], "Ge": [[7.674, 7.217, 1.891], [3.446, 0.081, 8.728], [11.95, 8.346, 7.199], [13.514, 8.029, 3.646], [2.354, 13.831, 2.963], [9.906, 13.902, 13.108], [13.37, 8.833, 10.991], [4.2, 7.708, 0.128], [6.512, 13.825, 11.221], [1.566, 7.553, 13.976], [4.395, 6.531, 3.583], [10.969, 2.405, 1.904], [3.757, 1.282, 13.82], [9.376, 10.927, 6.995], [13.699, 0.484, 13.794], [5.983, 6.66, 11.193], [10.5, 10.547, 3.593]], "Te": [[8.729, 4.319, 8.98], [5.081, 8.962, 11.971], [11.887, 11.205, 7.834], [1.272, 6.506, 2.413], [8.502, 8.498, 13.784], [4.309, 9.528, 2.089], [2.19, 6.215, 10.49], [5.148, 4.482, 5.19], [7.584, 2.668, 3.477], [4.396, 12.464, 10.564], [6.637, 2.48, 8.069], [12.612, 6.388, 5.425], [6.362, 8.487, 3.822], [6.924, 12.446, 4.041], [13.185, 7.001, 12.815], [10.28, 7.545, 9.165], [9.692, 5.906, 2.875], [1.79, 0.677, 12.221], [12.683, 11.991, 5.098], [1.124, 10.714, 11.466], [2.907, 7.698, 6.055], [2.9, 3.367, 1.178], [2.972, 12.49, 5.143], [0.861, 3.853, 9.809], [2.089, 2.344, 3.586], [12.167, 12.892, 12.292], [6.038, 6.592, 8.581], [5.57, 10.362, 7.153], [0.694, 10.06, 4.839], [10.917, 9.777, 10.708], [10.087, 13.968, 1.707], [13.981, 13.163, 2.065], [4.35, 13.303, 1.367], [8.029, 12.181, 12.55], [8.364, 6.176, 12.221], [7.892, 0.212, 9.004], [6.028, 1.974, 12.645], [11.872, 9.023, 1.905], [1.551, 10.218, 0.144], [2.832, 4.965, 6.595], [9.434, 8.824, 5.404], [4.689, 0.293, 6.403], [0.244, 8.01, 8.679], [4.152, 4.943, 12.088], [3.605, 2.588, 9.39], [9.239, 5.119, 6.378], [12.851, 2.959, 0.209], [8.264, 11.064, 2.01], [13.876, 1.285, 7.274], [5.712, 5.615, 1.161], [0.984, 13.18, 8.639], [12.02, 4.502, 9.825], [9.523, 2.2, 11.888], [11.257, 0.991, 8.211], [11.77, 2.627, 4.362], [7.667, 10.498, 8.926], [9.064, 13.158, 5.613]]}}, "structure_relaxed_by_dft": {"cubic_cell_side_angstrom": 14.004, "positions_angstrom": {"As": [[12.112, 2.186, 11.189], [8.784, 3.556, 1.836], [4.138, 8.47, 8.267], [9.879, 2.668, 5.859]], "Ge": [[7.633, 7.093, 1.626], [3.457, 13.906, 8.609], [12.283, 8.596, 7.17], [13.426, 7.846, 3.825], [2.567, 13.805, 2.699], [9.973, 13.916, 13.323], [13.433, 9.156, 11.296], [3.988, 7.296, 13.941], [6.588, 13.86, 11.121], [1.455, 7.552, 0.34], [4.485, 6.336, 3.483], [10.971, 2.433, 1.991], [3.752, 1.409, 13.306], [9.082, 10.717, 6.966], [0.016, 0.558, 13.921], [5.761, 6.609, 10.987], [10.432, 10.114, 3.685]], "Te": [[8.381, 4.217, 9.038], [4.745, 8.814, 11.903], [11.482, 11.48, 7.756], [0.986, 6.223, 2.546], [8.354, 8.478, 13.541], [4.269, 9.351, 1.911], [2.038, 6.654, 10.182], [5.326, 4.422, 5.305], [7.911, 2.58, 4.103], [4.447, 12.47, 10.609], [6.752, 2.336, 7.778], [12.776, 6.259, 5.742], [6.391, 8.332, 3.584], [6.867, 12.178, 3.655], [13.374, 7.017, 12.857], [10.555, 7.784, 9.102], [9.769, 5.86, 2.476], [1.744, 1.617, 11.543], [12.151, 11.939, 5.018], [1.194, 10.857, 12.245], [3.003, 7.757, 5.93], [2.892, 3.176, 1.048], [3.055, 12.242, 4.785], [0.24, 4.833, 9.09], [3.634, 2.064, 3.506], [12.228, 12.949, 12.583], [5.989, 6.598, 8.404], [5.455, 10.443, 7.044], [0.345, 10.103, 4.991], [10.967, 9.988, 10.803], [10.167, 13.992, 1.938], [13.995, 13.653, 2.434], [3.926, 13.101, 0.513], [7.969, 12.303, 12.722], [8.199, 6.231, 11.983], [7.828, 0.046, 8.834], [6.127, 2.127, 12.312], [11.833, 8.818, 1.978], [1.397, 10.133, 0.902], [2.743, 5.063, 6.261], [9.439, 8.546, 5.545], [4.592, 0.148, 6.184], [0.469, 8.965, 8.901], [3.799, 5.048, 11.89], [3.27, 2.359, 9.347], [9.708, 5.199, 6.824], [12.894, 2.98, 0.357], [8.655, 10.902, 1.903], [13.808, 0.918, 7.424], [5.734, 5.384, 1.047], [1.153, 12.699, 8.425], [11.871, 4.752, 10.475], [9.608, 2.22, 12.118], [11.478, 1.046, 8.836], [11.989, 2.838, 4.364], [7.439, 10.462, 8.966], [8.733, 12.916, 5.494]]}}, "run_times": ["a learned potential's quench at 0.5 K/ps in LAMMPS, 4 melts to a run, 4 runs (400 atoms): 6,680 to 6,703 s each on 4 vCPUs (AMD EPYC).", "a learned potential's quench of 6 small cells in LAMMPS (81 atoms): 239 s on 4 vCPUs (AMD EPYC).", "r²SCAN-D3 relaxation, 6 runs (78 to 82 atoms): 247 to 525 s each on 16 vCPUs (AMD EPYC, Intel Xeon).", "r²SCAN-D3 single point, 6 runs (78 to 82 atoms): 10 to 41 s each on 16 vCPUs (AMD EPYC, Intel Xeon).", "HSE06 single point, 6 runs (78 to 82 atoms): 28 to 47 s each on 16 vCPUs (AMD EPYC)."]}